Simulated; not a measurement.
{"material": "Pm-3m BaZrO₃(100) on I-42m Cu₂CdSnTe₄(001)", "family": "junctions of semiconductors and insulators", "design": {"substrate": "Cu2CdSnTe4", "film": "BaZrO3", "fit": 1}, "method": "One abrupt interface between two stoichiometric slabs in vacuum, at 0 K, with the film strained to the substrate. Indices are on the axes of each space group's standard setting. Each crystal was relaxed beforehand in r²SCAN+rVV10 in VASP. The learned potential PET-MAD ranked its faces and endings, and with D3 chose the arrangement, and but for magnetic metals and some other magnets set the film's thinning and inner displacements and each slab's far face, which DFT holds as they are. r²SCAN+rVV10 in our DFT code (PAW, 480 eV, dipole correction) relaxed up to 6 Å on each side of the interface, and the same atoms of each slab alone, for up to three pairs of endings. The values are those of the pair with the highest work of separation less the cost of its two cuts, which is the potential's less what the bare slabs gain in DFT. Band edges are those of the unstrained bulk crystals in HSE06, plus any spin–orbit shift from r²SCAN in VASP, lined up by the atoms' potentials in each slab's middle, and followed to the interface along any field there.", "check_against_measurements": {"summary": "The valence offsets were compared with published measurements on 103 pairs, whatever face was measured, and the conduction offsets on 40, many of them derived from measured gaps. They were 0.91 and 0.93 eV off (root mean square). Half of the valence offsets were within 0.38 eV, but 19 missed by over 1 eV, and the worst by 3.9 eV. Sorted afterwards, those with a face that is said to be made neutral by a partly filled plane, or with a warning of a field, did no better than predicting no change, and those with a gap of over 6 eV were about 1.2 eV off. The work and the dipole are unchecked. About a fifth of the library was added after this comparison: most of its magnets, ordered alloys and semimetals, every crystal of over 24 atoms, and those with Pr, Nd or a noble gas.", "properties": {"valence offset": {"bar": "missed, with a mean error in a change of 0.92 eV, against a bar of 0.35 and 1.76 for predicting no change", "least_change_taken_as_resolved": "0.95 eV"}, "conduction offset": {"bar": "missed, with a mean error in a change of 0.70 eV, against a bar of 0.35 and 1.42 for predicting no change", "least_change_taken_as_resolved": "0.95 eV"}}}, "warnings": ["Spin–orbit coupling may close or invert Cu₂CdSnTe₄'s gap, which these edges don't allow for, so they may be out by a few tenths of an eV.", "Nothing tests how far the two crystals would react in time, or whether this interface could be grown. Other faces, endings or oxygen contents can give very different values."], "caution": "Some of these results are doubtful; see the notes after them.", "substrate": {"formula": "Cu2CdSnTe4", "space_group": "I-42m", "lattice_lengths_A": [6.214, 6.214, 12.35], "face": "(001)", "cells_in_the_ending": 1, "outer_planes_before_relaxing": "Cu, Te₂ at 1.3 Å (the cut goes through a plane of Cu₂, and leaves it partly filled, with Cu)", "on_the_relaxed_bare_face": "each element's outermost atom lies at a depth of 0.0 Å for Te, 0.0 Å for Cu, 1.7 Å for Cd and 1.8 Å for Sn", "hse06_gap_eV": 0.51, "r2scan_rvv10_gap_without_spin_orbit_coupling_eV": 0.17, "spin_orbit_coupling_included": true, "bare_ionisation_energy_eV": 4.87, "bare_electron_affinity_eV": 4.36}, "film": {"formula": "BaZrO3", "space_group": "Pm-3m", "lattice_lengths_A": [4.195, 4.195, 4.195], "face": "(100)", "cells_in_the_ending": 1, "outer_planes_before_relaxing": "ZrO₂, BaO at 2.1 Å", "on_the_relaxed_bare_face": "each element's outermost atom lies at a depth of 0.0 Å for O, 0.0 Å for Zr and 1.8 Å for Ba", "note": "The lattice lengths are the unstrained crystal's, and the bare levels the strained film's.", "hse06_gap_eV": 4.68, "r2scan_rvv10_gap_without_spin_orbit_coupling_eV": 3.74, "spin_orbit_coupling_included": true, "bare_ionisation_energy_eV": 6.57, "bare_electron_affinity_eV": 1.89}, "fit": "2 cells of BaZrO₃(100) on 1 of Cu₂CdSnTe₄(001), with [01-1] along [100], in 38.6 Å² and 82 atoms; the film is strained by +4.7% and +4.7% in the plane and −1.9% along its normal", "values": {"valence_offset_eV": -2.12, "conduction_offset_eV": 2.05, "work_of_separation_J_per_m2": 0.82, "shortest_distance_across_A": 1.91, "interface_dipole_eV": -0.42, "alignment": "straddling (type I), with the lower conduction edge in Cu₂CdSnTe₄ and the higher valence edge in Cu₂CdSnTe₄"}, "standard_errors": {}, "definitions": {"valence_offset_eV": "The film's valence edge less the substrate's.", "conduction_offset_eV": "The film's conduction edge less the substrate's.", "work_of_separation_J_per_m2": "The energy to part the interface into two relaxed slabs, with the film still strained.", "shortest_distance_across_A": "The shortest distance between an atom of the substrate and one of the film.", "interface_dipole_eV": "How far joining raises the film's levels against the substrate's, from where a common vacuum level puts them."}, "search": ["the learned potential PET-MAD, with D3's dispersion, relaxed 32 placings of 2 pairs of endings, and has a work of separation of 0.86 J/m² for this one", "Cu₂CdSnTe₄ ends, before relaxing and in one cell of its face, in Cu, Te₂ at 1.3 Å (the cut goes through a plane of Cu₂, and leaves it partly filled, with Cu)", "BaZrO₃ ends, before relaxing and in one cell of its face, in ZrO₂, BaO at 2.1 Å"], "other_endings": ["in the same DFT with BaZrO₃ ending in BaO, ZrO₂ at 2.1 Å, which ranks 0.08 J/m² behind: valence offset −1.98 eV, conduction offset +2.19 eV, dipole −1.82 eV and work of separation 0.72 J/m², with a bare ionisation energy of 5.03 eV for BaZrO₃ and O–Cu nearest across (its joined cell's furthest atom, of O, moved 0.43 Å; less sure, for a rearranged bare slab)"], "bonding": "shortest distance across 1.91 Å (O–Cu, the film's atom first); contacts within 1.17 times their covalent radii and 0.7 Å of both atoms' shortest: O–Cu 2.6 per nm² at 1.91 Å, Zr–Te 5.2 per nm² at 3.14–3.15 Å", "structure": {"cell_A": [[6.214, 0.0, 0.0], [0.0, 6.214, 0.0], [0.0, 0.0, 57.6]], "symbols": "Cu Te Te Cd Sn Te Te Cu Cu Te Te Cd Sn Te Te Cu Cu Te Te Cd Sn Te Te Cu Cu Te Te Cd Sn Te Te Cu Ba O Zr O O Ba O Zr O O Ba O Zr O O Ba O Zr O O Ba O Zr O O Ba O Zr O O Ba O Zr O O Ba O Zr O O Ba O Zr O O Ba O Zr O O", "substrate_atoms": 32, "positions_from_the_learned_potential_A": [[3.11, 0.03, 7.09], [4.88, 1.68, 7.08], [1.37, 4.56, 7.08], [3.1, 3.1, 8.79], [6.21, 6.21, 8.86], [1.55, 1.54, 10.6], [4.66, 4.67, 10.6], [0.0, 3.11, 11.93], [3.11, 0.0, 11.93], [1.57, 4.65, 13.26], [4.65, 1.57, 13.26], [0.0, 0.0, 15.01], [3.11, 3.11, 15.01], [4.65, 4.65, 16.77], [1.57, 1.57, 16.77], [3.11, 0.0, 18.1], [0.0, 3.11, 18.1], [4.67, 1.54, 19.44], [1.54, 4.67, 19.44], [3.11, 3.11, 21.19], [0.0, 0.0, 21.19], [1.54, 1.54, 22.94], [4.67, 4.67, 22.94], [0.0, 3.11, 24.28], [3.11, 0.0, 24.28], [1.59, 4.63, 25.61], [4.63, 1.58, 25.61], [6.19, 6.18, 27.29], [3.08, 3.07, 27.4], [4.61, 4.69, 29.04], [1.54, 1.49, 29.06], [6.21, 3.14, 30.24], [1.84, 4.92, 50.34], [1.42, 1.48, 50.52], [1.71, 1.71, 48.54], [3.14, 3.17, 48.49], [0.07, 3.21, 48.51], [1.69, 4.81, 46.41], [1.54, 1.57, 46.44], [1.61, 1.64, 44.4], [3.16, 3.19, 44.4], [0.06, 3.19, 44.4], [1.61, 4.74, 42.34], [1.61, 1.64, 42.34], [1.61, 1.64, 40.29], [3.16, 3.19, 40.29], [0.06, 3.19, 40.29], [1.61, 4.74, 38.23], [1.61, 1.64, 38.23], [1.64, 1.71, 36.19], [3.14, 3.16, 36.19], [0.07, 3.18, 36.22], [1.62, 4.81, 34.04], [1.5, 1.6, 34.12], [1.76, 1.7, 32.16], [3.12, 3.14, 32.27], [0.09, 3.18, 32.15], [4.94, 1.81, 50.34], [4.53, 4.59, 50.52], [4.82, 4.82, 48.54], [0.03, 0.07, 48.49], [3.18, 0.11, 48.51], [4.8, 1.7, 46.41], [4.64, 4.68, 46.44], [4.72, 4.74, 44.4], [0.06, 0.08, 44.4], [3.16, 0.08, 44.4], [4.72, 1.64, 42.34], [4.72, 4.74, 42.34], [4.72, 4.74, 40.29], [0.06, 0.08, 40.29], [3.16, 0.08, 40.29], [4.72, 1.64, 38.23], [4.72, 4.74, 38.23], [4.74, 4.82, 36.19], [0.03, 0.06, 36.21], [3.17, 0.06, 36.18], [4.82, 1.76, 34.04], [4.75, 4.64, 34.12], [4.73, 4.91, 32.16], [6.2, 0.03, 32.21], [3.18, 0.1, 32.3]], "relaxed_positions_A": [[3.11, 0.03, 7.09], [4.88, 1.68, 7.08], [1.37, 4.56, 7.08], [3.1, 3.1, 8.79], [6.21, 6.21, 8.86], [1.55, 1.54, 10.6], [4.66, 4.67, 10.6], [0.0, 3.11, 11.93], [3.11, 0.0, 11.93], [1.57, 4.65, 13.26], [4.65, 1.57, 13.26], [0.0, 0.0, 15.01], [3.11, 3.11, 15.01], [4.65, 4.65, 16.77], [1.57, 1.57, 16.77], [3.11, 0.0, 18.1], [0.0, 3.11, 18.1], [4.67, 1.54, 19.44], [1.54, 4.67, 19.44], [3.11, 3.11, 21.19], [0.0, 0.0, 21.19], [1.54, 1.54, 22.94], [4.67, 4.67, 22.94], [0.0, 3.11, 24.28], [3.11, 0.0, 24.28], [1.58, 4.63, 25.6], [4.63, 1.58, 25.6], [6.18, 6.18, 27.29], [3.07, 3.07, 27.39], [4.59, 4.69, 29.05], [1.55, 1.48, 29.06], [6.2, 3.13, 30.21], [1.85, 4.94, 50.35], [1.44, 1.5, 50.53], [1.73, 1.73, 48.55], [3.16, 3.19, 48.51], [0.09, 3.23, 48.52], [1.71, 4.83, 46.42], [1.55, 1.59, 46.45], [1.63, 1.66, 44.41], [3.18, 3.21, 44.41], [0.08, 3.21, 44.41], [1.63, 4.76, 42.35], [1.63, 1.66, 42.35], [1.63, 1.66, 40.3], [3.18, 3.21, 40.3], [0.08, 3.21, 40.3], [1.63, 4.76, 38.24], [1.63, 1.66, 38.24], [1.66, 1.73, 36.21], [3.16, 3.19, 36.2], [0.09, 3.2, 36.24], [1.62, 4.82, 34.07], [1.5, 1.64, 34.14], [1.78, 1.71, 32.19], [3.14, 3.16, 32.26], [0.09, 3.19, 32.12], [4.96, 1.83, 50.35], [4.55, 4.61, 50.53], [4.84, 4.84, 48.55], [0.05, 0.09, 48.51], [3.19, 0.13, 48.52], [4.82, 1.72, 46.42], [4.66, 4.7, 46.45], [4.74, 4.76, 44.41], [0.08, 0.1, 44.41], [3.18, 0.1, 44.41], [4.74, 1.66, 42.35], [4.74, 4.76, 42.35], [4.74, 4.76, 40.3], [0.08, 0.1, 40.3], [3.18, 0.1, 40.3], [4.74, 1.66, 38.24], [4.74, 4.76, 38.24], [4.76, 4.84, 36.21], [0.05, 0.08, 36.21], [3.19, 0.09, 36.18], [4.84, 1.78, 34.07], [4.79, 4.65, 34.14], [4.75, 4.93, 32.19], [6.22, 0.04, 32.19], [3.2, 0.11, 32.33]], "largest_force_eV_per_A": 0.032}, "notes_on_the_results": {"known_limit": "Our DFT code often warns that a k-mesh, which is shifted off Γ, lacks the crystal's symmetry. For 107 bulk crystals with that warning, the HSE06 gaps were within 0.1 eV of VASP's. Its effect on the slabs is untested. ", "warnings": ["Cu₂CdSnTe₄'s bare levels, and so the dipole, are those of its partly filled plane, and may be far from a real surface's. So may the line-up, where the crystals hardly bond.", "In the slab of BaZrO₃, the elements' potentials have shifted from the bulk's by amounts that differ by 0.48 eV, and their mean places its edges.", "Alone, the slab of Cu₂CdSnTe₄ has rearranged, moving an atom of Cu by 1.3 Å. Its bare levels are that slab's, and the work is measured against it."]}, "run_times": ["structure search with the learned potential PET-MAD and D3 (82 atoms): 224 s on 16 vCPUs (AMD EPYC).", "r²SCAN+rVV10 potentials and edges of a bulk crystal in our DFT code, 2 runs (5 to 8 atoms): 5 to 8 s each on 16 vCPUs (AMD EPYC).", "HSE06 band edges of a bulk crystal in our DFT code, 2 runs (5 to 8 atoms): 5 to 22 s each on 16 vCPUs (AMD EPYC, Intel Xeon).", "r²SCAN+rVV10 relaxation of a slab in our DFT code, 5 runs (32 to 82 atoms): 75 to 1,224 s each on 16 vCPUs (Intel Xeon).", "r²SCAN+rVV10 single point of a slab in our DFT code, 5 runs (32 to 82 atoms): 37 to 223 s each on 16 vCPUs (Intel Xeon)."]}